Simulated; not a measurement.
{"formula": "MgTa2O6", "space_group": "Pbcn", "property": "infrared spectrum", "method": {"name": "r²SCAN, from the harmonic vibrations at Γ and the Born charges", "program": "dft", "known_error": "In our tests of r²SCAN on 200 measured infrared and Raman lines of 41 crystals, half of the frequencies were within 1.6% and nine in ten within 7%, soft ones worst, but no intensity was compared with a measurement."}, "notes": ["By symmetry, the optical modes are 13Ag + 14B1g + 13B2g + 14B3g, seen in Raman spectra alone; 13B1u + 12B2u + 13B3u, seen in infrared spectra alone; and 13Au, seen in neither.", "Only a few kinds of bond are examined in naming a mode's motion, so it may also stretch others.", "The lines are at their harmonic, transverse frequencies. Stability away from Γ wasn't calculated. Intensities are areas, averaged over directions and for a mole of the formula as it's written. A relative one has the largest as 100, and is null where symmetry forbids the line. Brackets give the direction of the field that is absorbed. Only the main shares of the kinetic energy are given.", "The values leave out spin–orbit coupling.", "The remaining notes are on the crystal's structure and ground state.", "In a wide-gap oxide of Ti, V, Nb, Ta, Mo or W, the gap in r²SCAN is typically 0 to 15% below the measured edge of absorption, by our tests."], "caution": "Some of these results are doubtful; see the notes after them.", "structure": {"cell": {"a": 14.19, "b": 5.713, "c": 5.038}, "sites": [["Mg", "4c", 0, 0.1606, 0.25], ["Ta", "8d", 0.1598, 0.3215, 0.7424], ["O", "8d", 0.0793, 0.1155, 0.5902], ["O", "8d", 0.0962, 0.3952, 0.0712], ["O", "8d", 0.2442, 0.3745, 0.4176]], "relaxed_in": "r²SCAN", "starting_structure": "a guess, made by putting other elements into another crystal's structure, and relaxing or resizing it with learned potentials"}, "values": {"infrared_active_lines": 38, "strongest_line_cm-1": 718, "its_intensity_km_per_mol": 907, "total_intensity_km_per_mol": 9562, "highest_polar_longitudinal_frequency_cm-1": 904, "lines": [{"frequency_cm-1": 62, "symmetry": "B3g", "relative_intensity": null, "raman_active": true, "kinetic_energy": "Ta 84%, O 16%"}, {"frequency_cm-1": 64, "symmetry": "Ag", "relative_intensity": null, "raman_active": true, "kinetic_energy": "Ta 86%"}, {"frequency_cm-1": 83, "symmetry": "Au", "relative_intensity": null, "raman_active": false, "kinetic_energy": "Ta 75%, O 16%"}, {"frequency_cm-1": 98, "symmetry": "B2g", "relative_intensity": null, "raman_active": true, "kinetic_energy": "Ta 85%, O 15%"}, {"frequency_cm-1": 102, "symmetry": "B3u (∥ a)", "relative_intensity": 0, "raman_active": false, "kinetic_energy": "Ta 74%, O 17%"}, {"frequency_cm-1": 112, "symmetry": "B2u (∥ b)", "relative_intensity": 2, "raman_active": false, "kinetic_energy": "Ta 94%"}, {"frequency_cm-1": 118, "symmetry": "B1g", "relative_intensity": null, "raman_active": true, "kinetic_energy": "Ta 86%"}, {"frequency_cm-1": 119, "symmetry": "B3g", "relative_intensity": null, "raman_active": true, "kinetic_energy": "Ta 93%"}, {"frequency_cm-1": 123, "symmetry": "B2g", "relative_intensity": null, "raman_active": true, "kinetic_energy": "Ta 86%"}, {"frequency_cm-1": 137, "symmetry": "Ag", "relative_intensity": null, "raman_active": true, "kinetic_energy": "Ta 85%"}, {"frequency_cm-1": 138, "symmetry": "B1u (∥ c)", "relative_intensity": 5, "raman_active": false, "kinetic_energy": "Ta 89%"}, {"frequency_cm-1": 157, "symmetry": "B1g", "relative_intensity": null, "raman_active": true, "kinetic_energy": "Ta 84%, O 15%"}, {"frequency_cm-1": 161, "symmetry": "Au", "relative_intensity": null, "raman_active": false, "kinetic_energy": "Ta 91%"}, {"frequency_cm-1": 163, "symmetry": "B1u (∥ c)", "relative_intensity": 8, "raman_active": false, "kinetic_energy": "Ta 61%, O 29%"}, {"frequency_cm-1": 168, "symmetry": "B1g", "relative_intensity": null, "raman_active": true, "kinetic_energy": "Ta 88%"}, {"frequency_cm-1": 177, "symmetry": "B2g", "relative_intensity": null, "raman_active": true, "kinetic_energy": "Ta 86%"}, {"frequency_cm-1": 180, "symmetry": "Au", "relative_intensity": null, "raman_active": false, "kinetic_energy": "Ta 92%"}, {"frequency_cm-1": 182, "symmetry": "B3u (∥ a)", "relative_intensity": 0, "raman_active": false, "kinetic_energy": "Ta 86%"}, {"frequency_cm-1": 192, "symmetry": "Ag", "relative_intensity": null, "raman_active": true, "kinetic_energy": "Ta 76%, O 24%"}, {"frequency_cm-1": 197, "symmetry": "B3g", "relative_intensity": null, "raman_active": true, "kinetic_energy": "O 49%, Ta 47%"}, {"frequency_cm-1": 207, "symmetry": "B2u (∥ b)", "relative_intensity": 0, "raman_active": false, "kinetic_energy": "O 55%, Ta 41%"}, {"frequency_cm-1": 212, "symmetry": "B3u (∥ a)", "relative_intensity": 0, "raman_active": false, "kinetic_energy": "O 58%, Ta 21%, Mg 21%"}, {"frequency_cm-1": 216, "symmetry": "B3g", "relative_intensity": null, "raman_active": true, "kinetic_energy": "O 58%, Ta 31%"}, {"frequency_cm-1": 221, "symmetry": "B2u (∥ b)", "relative_intensity": 20, "raman_active": false, "kinetic_energy": "Ta 44%, O 43%"}, {"frequency_cm-1": 221, "symmetry": "B1u (∥ c)", "relative_intensity": 32, "raman_active": false, "kinetic_energy": "O 45%, Ta 31%, Mg 24%"}, {"frequency_cm-1": 227, "symmetry": "B1u (∥ c)", "relative_intensity": 16, "raman_active": false, "kinetic_energy": "O 81%, Mg 19%"}, {"frequency_cm-1": 229, "symmetry": "B1g", "relative_intensity": null, "raman_active": true, "kinetic_energy": "O 70%"}, {"frequency_cm-1": 238, "symmetry": "Ag", "relative_intensity": null, "raman_active": true, "kinetic_energy": "O 87%"}, {"frequency_cm-1": 238, "symmetry": "B3u (∥ a)", "relative_intensity": 6, "raman_active": false, "kinetic_energy": "O 70%, Mg 29%"}, {"frequency_cm-1": 251, "symmetry": "Au", "relative_intensity": null, "raman_active": false, "kinetic_energy": "O 42%, Mg 39%, Ta 19%"}, {"frequency_cm-1": 253, "symmetry": "B1u (∥ c)", "relative_intensity": 99, "raman_active": false, "kinetic_energy": "O 80%"}, {"frequency_cm-1": 255, "symmetry": "B3u (∥ a)", "relative_intensity": 45, "raman_active": false, "kinetic_energy": "O 77%"}, {"frequency_cm-1": 264, "symmetry": "B1g", "relative_intensity": null, "raman_active": true, "kinetic_energy": "Mg 62%, O 36%"}, {"frequency_cm-1": 265, "symmetry": "B3g", "relative_intensity": null, "raman_active": true, "kinetic_energy": "Mg 75%, O 24%"}, {"frequency_cm-1": 266, "symmetry": "B2g", "relative_intensity": null, "raman_active": true, "kinetic_energy": "O 86%"}, {"frequency_cm-1": 270, "symmetry": "B2u (∥ b)", "relative_intensity": 32, "raman_active": false, "kinetic_energy": "O 53%, Mg 42%"}, {"frequency_cm-1": 272, "symmetry": "Ag", "relative_intensity": null, "raman_active": true, "kinetic_energy": "O 54%, Mg 35%"}, {"frequency_cm-1": 287, "symmetry": "B2g", "relative_intensity": null, "raman_active": true, "kinetic_energy": "O 55%, Mg 41%"}, {"frequency_cm-1": 287, "symmetry": "B3g", "relative_intensity": null, "raman_active": true, "kinetic_energy": "O 98%"}, {"frequency_cm-1": 289, "symmetry": "Au", "relative_intensity": null, "raman_active": false, "kinetic_energy": "O 68%, Mg 29%"}, {"frequency_cm-1": 300, "symmetry": "Ag", "relative_intensity": null, "raman_active": true, "kinetic_energy": "O 90%"}, {"frequency_cm-1": 307, "symmetry": "B2u (∥ b)", "relative_intensity": 92, "raman_active": false, "kinetic_energy": "O 74%, Mg 19%"}, {"frequency_cm-1": 308, "symmetry": "B1u (∥ c)", "relative_intensity": 16, "raman_active": false, "kinetic_energy": "O 87%"}, {"frequency_cm-1": 317, "symmetry": "Ag", "relative_intensity": null, "raman_active": true, "kinetic_energy": "O 62%, Mg 31%"}, {"frequency_cm-1": 318, "symmetry": "B2g", "relative_intensity": null, "raman_active": true, "kinetic_energy": "O 75%, Mg 21%"}, {"frequency_cm-1": 321, "symmetry": "B1g", "relative_intensity": null, "raman_active": true, "kinetic_energy": "O 91%"}, {"frequency_cm-1": 325, "symmetry": "Au", "relative_intensity": null, "raman_active": false, "kinetic_energy": "O 83%, Mg 16%"}, {"frequency_cm-1": 328, "symmetry": "B2u (∥ b)", "relative_intensity": 12, "raman_active": false, "kinetic_energy": "O 76%, Ta 17%"}, {"frequency_cm-1": 328, "symmetry": "B3u (∥ a)", "relative_intensity": 45, "raman_active": false, "kinetic_energy": "Mg 71%, O 25%"}, {"frequency_cm-1": 332, "symmetry": "B3g", "relative_intensity": null, "raman_active": true, "kinetic_energy": "O 67%, Ta 23%"}, {"frequency_cm-1": 333, "symmetry": "B1g", "relative_intensity": null, "raman_active": true, "kinetic_energy": "O 63%, Mg 35%"}, {"frequency_cm-1": 342, "symmetry": "B2g", "relative_intensity": null, "raman_active": true, "kinetic_energy": "O 76%, Mg 23%"}, {"frequency_cm-1": 346, "symmetry": "B1u (∥ c)", "relative_intensity": 50, "raman_active": false, "kinetic_energy": "O 58%, Mg 37%"}, {"frequency_cm-1": 346, "symmetry": "Au", "relative_intensity": null, "raman_active": false, "kinetic_energy": "O 96%"}, {"frequency_cm-1": 358, "symmetry": "Ag", "relative_intensity": null, "raman_active": true, "kinetic_energy": "O 84%, Mg 16%"}, {"frequency_cm-1": 365, "symmetry": "B3g", "relative_intensity": null, "raman_active": true, "kinetic_energy": "Mg 75%, O 22%"}, {"frequency_cm-1": 374, "symmetry": "B3u (∥ a)", "relative_intensity": 4, "raman_active": false, "kinetic_energy": "O 67%, Mg 32%"}, {"frequency_cm-1": 383, "symmetry": "B1g", "relative_intensity": null, "raman_active": true, "kinetic_energy": "Mg 62%, O 32%"}, {"frequency_cm-1": 397, "symmetry": "B1u (∥ c)", "relative_intensity": 4, "raman_active": false, "kinetic_energy": "O 58%, Mg 32%"}, {"frequency_cm-1": 406, "symmetry": "B3g", "relative_intensity": null, "raman_active": true, "kinetic_energy": "O 78%, Mg 21%"}, {"frequency_cm-1": 410, "symmetry": "B3u (∥ a)", "relative_intensity": 38, "raman_active": false, "kinetic_energy": "O 84%"}, {"frequency_cm-1": 412, "symmetry": "Ag", "relative_intensity": null, "raman_active": true, "kinetic_energy": "O 92%"}, {"frequency_cm-1": 415, "symmetry": "B2g", "relative_intensity": null, "raman_active": true, "kinetic_energy": "O 97%"}, {"frequency_cm-1": 417, "symmetry": "B1g", "relative_intensity": null, "raman_active": true, "kinetic_energy": "O 86%"}, {"frequency_cm-1": 422, "symmetry": "Au", "relative_intensity": null, "raman_active": false, "kinetic_energy": "O 96%"}, {"frequency_cm-1": 429, "symmetry": "B2u (∥ b)", "relative_intensity": 5, "raman_active": false, "kinetic_energy": "O 95%"}, {"frequency_cm-1": 446, "symmetry": "B1u (∥ c)", "relative_intensity": 27, "raman_active": false, "kinetic_energy": "O 60%, Mg 39%"}, {"frequency_cm-1": 448, "symmetry": "B3g", "relative_intensity": null, "raman_active": true, "kinetic_energy": "O 92%", "motion": "stretches Ta–O"}, {"frequency_cm-1": 452, "symmetry": "B2u (∥ b)", "relative_intensity": 66, "raman_active": false, "kinetic_energy": "O 93%"}, {"frequency_cm-1": 463, "symmetry": "B1g", "relative_intensity": null, "raman_active": true, "kinetic_energy": "O 100%"}, {"frequency_cm-1": 469, "symmetry": "Au", "relative_intensity": null, "raman_active": false, "kinetic_energy": "O 97%"}, {"frequency_cm-1": 471, "symmetry": "B3g", "relative_intensity": null, "raman_active": true, "kinetic_energy": "O 98%"}, {"frequency_cm-1": 474, "symmetry": "B3u (∥ a)", "relative_intensity": 6, "raman_active": false, "kinetic_energy": "O 96%"}, {"frequency_cm-1": 476, "symmetry": "B2g", "relative_intensity": null, "raman_active": true, "kinetic_energy": "O 96%"}, {"frequency_cm-1": 481, "symmetry": "B2u (∥ b)", "relative_intensity": 20, "raman_active": false, "kinetic_energy": "O 99%", "motion": "stretches Ta–O"}, {"frequency_cm-1": 514, "symmetry": "B3u (∥ a)", "relative_intensity": 18, "raman_active": false, "kinetic_energy": "O 94%", "motion": "stretches Ta–O"}, {"frequency_cm-1": 524, "symmetry": "B2g", "relative_intensity": null, "raman_active": true, "kinetic_energy": "O 99%", "motion": "stretches Ta–O"}, {"frequency_cm-1": 527, "symmetry": "Ag", "relative_intensity": null, "raman_active": true, "kinetic_energy": "O 99%", "motion": "stretches Ta–O"}, {"frequency_cm-1": 530, "symmetry": "B1g", "relative_intensity": null, "raman_active": true, "kinetic_energy": "O 96%", "motion": "stretches Ta–O"}, {"frequency_cm-1": 535, "symmetry": "B1u (∥ c)", "relative_intensity": 37, "raman_active": false, "kinetic_energy": "O 99%", "motion": "stretches Ta–O"}, {"frequency_cm-1": 544, "symmetry": "Ag", "relative_intensity": null, "raman_active": true, "kinetic_energy": "O 97%", "motion": "stretches Ta–O"}, {"frequency_cm-1": 545, "symmetry": "B1u (∥ c)", "relative_intensity": 96, "raman_active": false, "kinetic_energy": "O 88%", "motion": "stretches Ta–O"}, {"frequency_cm-1": 558, "symmetry": "Au", "relative_intensity": null, "raman_active": false, "kinetic_energy": "O 97%", "motion": "stretches Ta–O"}, {"frequency_cm-1": 572, "symmetry": "B3u (∥ a)", "relative_intensity": 32, "raman_active": false, "kinetic_energy": "O 93%", "motion": "stretches Ta–O"}, {"frequency_cm-1": 596, "symmetry": "B1g", "relative_intensity": null, "raman_active": true, "kinetic_energy": "O 98%", "motion": "stretches Ta–O"}, {"frequency_cm-1": 601, "symmetry": "Au", "relative_intensity": null, "raman_active": false, "kinetic_energy": "O 98%", "motion": "stretches Ta–O"}, {"frequency_cm-1": 622, "symmetry": "B3g", "relative_intensity": null, "raman_active": true, "kinetic_energy": "O 98%", "motion": "stretches Ta–O"}, {"frequency_cm-1": 629, "symmetry": "B2g", "relative_intensity": null, "raman_active": true, "kinetic_energy": "O 92%", "motion": "stretches Ta–O"}, {"frequency_cm-1": 633, "symmetry": "B1u (∥ c)", "relative_intensity": 14, "raman_active": false, "kinetic_energy": "O 95%", "motion": "stretches Ta–O"}, {"frequency_cm-1": 636, "symmetry": "B2u (∥ b)", "relative_intensity": 16, "raman_active": false, "kinetic_energy": "O 98%", "motion": "stretches Ta–O"}, {"frequency_cm-1": 652, "symmetry": "Ag", "relative_intensity": null, "raman_active": true, "kinetic_energy": "O 95%", "motion": "stretches Ta–O"}, {"frequency_cm-1": 688, "symmetry": "Au", "relative_intensity": null, "raman_active": false, "kinetic_energy": "O 94%", "motion": "stretches Ta–O"}, {"frequency_cm-1": 697, "symmetry": "B1g", "relative_intensity": null, "raman_active": true, "kinetic_energy": "O 95%", "motion": "stretches Ta–O"}, {"frequency_cm-1": 718, "symmetry": "B3u (∥ a)", "relative_intensity": 100, "raman_active": false, "kinetic_energy": "O 90%", "motion": "stretches Ta–O"}, {"frequency_cm-1": 723, "symmetry": "B2u (∥ b)", "relative_intensity": 35, "raman_active": false, "kinetic_energy": "O 93%", "motion": "stretches Ta–O"}, {"frequency_cm-1": 735, "symmetry": "B3g", "relative_intensity": null, "raman_active": true, "kinetic_energy": "O 95%", "motion": "stretches Ta–O"}, {"frequency_cm-1": 825, "symmetry": "B2g", "relative_intensity": null, "raman_active": true, "kinetic_energy": "O 95%", "motion": "stretches Ta–O"}, {"frequency_cm-1": 830, "symmetry": "Au", "relative_intensity": null, "raman_active": false, "kinetic_energy": "O 97%", "motion": "stretches Ta–O"}, {"frequency_cm-1": 841, "symmetry": "B2u (∥ b)", "relative_intensity": 30, "raman_active": false, "kinetic_energy": "O 98%", "motion": "stretches Ta–O"}, {"frequency_cm-1": 859, "symmetry": "B3u (∥ a)", "relative_intensity": 7, "raman_active": false, "kinetic_energy": "O 97%", "motion": "stretches Ta–O"}, {"frequency_cm-1": 860, "symmetry": "B1g", "relative_intensity": null, "raman_active": true, "kinetic_energy": "O 97%", "motion": "stretches Ta–O"}, {"frequency_cm-1": 868, "symmetry": "B3g", "relative_intensity": null, "raman_active": true, "kinetic_energy": "O 97%", "motion": "stretches Ta–O"}, {"frequency_cm-1": 882, "symmetry": "B1u (∥ c)", "relative_intensity": 15, "raman_active": false, "kinetic_energy": "O 91%", "motion": "stretches Ta–O"}, {"frequency_cm-1": 910, "symmetry": "Ag", "relative_intensity": null, "raman_active": true, "kinetic_energy": "O 94%", "motion": "stretches Ta–O"}, {"frequency_cm-1": 912, "symmetry": "B2g", "relative_intensity": null, "raman_active": true, "kinetic_energy": "O 94%", "motion": "stretches Ta–O"}]}, "ground_state": {"method": "r²SCAN", "program": "dft", "energy_above_hull_meV_per_atom": 0, "magnetic_order": "none"}, "notes_on_the_results": {"notes": ["The second strongest line, at 253 cm⁻¹, is 99% as strong as the strongest, so a small error could make them change places.", "The Born charges, as means over directions and each element's atoms, are 2.66 for Mg, 5.70 for Ta and −2.34 for O. A line's dipole needn't follow from the mean Born charges, since their principal values run from 2.25 to 3.30 for Mg, from 4.54 to 6.81 for Ta and from −4.12 to −0.94 for O."]}, "run_times": {"this_property": ["r²SCAN DFPT Γ-point phonons, permittivity and Born charges with their ground state (36 atoms, 24 k-points, further k-points of its own for the field's response): 77 s on 16 vCPUs (AMD EPYC)."]}}